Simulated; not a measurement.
{"property": "nucleation of a metal on a surface: a small cluster, flat against heaped", "metal": "Ni", "atoms": 4, "substrate": "monolayer MoTe₂", "series": ["Ni clusters on monolayer MoTe₂, by the number of atoms", "Clusters of 4 atoms on monolayer MoTe₂, by the metal", "Clusters of 4 Ni atoms, by the substrate"], "slab": "It's one free-standing layer. Its cell has 48 atoms.", "method": "Plane-wave PAW DFT, with a dipole correction, a 2×2 k-mesh and 0.03 eV of Gaussian smearing, from which the energies are extrapolated to none. r²SCAN+rVV10 (cutoff 510 eV) chose the structures. PBEsol (420 eV) and rev-vdW-DF2 (420 eV) relaxed those again wherever they give a value, with no wider search. Each of these has its own lattice constant. HSE06+D3(BJ) (420 eV) gives single points on r²SCAN+rVV10's structures. In the DFT code each final energy had a search for lower electronic states with collinear spins, which doesn't try every magnetic order. There is no spin–orbit, zero-point or thermal term, and no vibrations were calculated. The free atom is in each method's lowest state, which needn't be the real atom's.", "search": "The learned potentials PET-MAD-S v1.6.0 and PET-OMat-S v1.0.0 (with D3) and a third one relaxed 562 random, grown and altered starts, some of them as deep as the lone adatom, and any that split or came within 4.3 Å of its periodic image was dropped. r²SCAN+rVV10 at 450 eV on a 1×1 k-mesh shifted off Γ began to relax 26 of their low structures, and went on with 8, of which 4 had the full settings. A potential also chose some of the relaxations' steps, but every structure here ends on DFT's own forces (at most 0.06 eV/Å, or 0.08 in the other relaxed methods). The heaped cluster was relaxed from a structure that another search had found. The reacted cluster was relaxed from a structure that another search had found.", "definitions": "A cluster is heaped if an atom sits on top of others, or stands over 1.2 Å above one and clearly further from the slab, so an upright one counts. Any other is called flat, and can be tilted, puckered or even three-dimensional. Either may be a saddle. One under which a bond of the slab has parted counts apart, as reacted. Reactions, alloying and defects weren't searched for. But for their difference, the energies are of the lower of flat and heaped, and a positive binding is a gain.", "known_errors": "This method missed our own marks against measurements. In r²SCAN+rVV10, dimers' binding on metals had a median error of 47% (0.09 eV; always guessing the measured median gives 34%), too strong in 6 of 14, with the right sign in 10 of 11 changes over 0.1 eV. Lone atoms' binding, nearly all on metals, had a median error of 26% (0.53 eV; always guessing the measured median gives 15%), too strong in 21 of 26, with the right sign in 48 of 62 changes over 0.1 eV. Whether the flat cluster of six is the lower gave the observed wetting in 50 of 59 pairs, and wrongly said 'wets' in 9 and 'does not wet' in 0, while guessing that metals alone are wetted gets 50. No nitride, silica or passivated face was among these. A search of twice the effort from another seed, on 25 random pairs of this sort, ended over 0.1 eV lower for 8 of 129 structures and as much higher for 1 (by at most 1.2 eV, or 11% of that one's binding against free atoms). It found 6 forms that the first hadn't, and missed 3. With a denser mesh (and a metal one layer thicker) or a wider sheet, the binding per atom of 12 clusters of four against free atoms moved by at most 0.09 eV (2%). Heaped less flat moved by at most 0.11 eV (10% of its mean size), but for one case whose new search missed the lowest heap, by 2.0 eV.", "doubts": ["Some of these results are doubtful; see the notes after them."], "note": "Its flat form's atoms differ in height by 1.4 Å, so that form isn't a level layer. Its heaped form reaches 1.7 Å deeper than the flat one, into the surface or a hollow of it, and so isn't a mound on top.", "energies_eV": {"heaped less flat, for the whole cluster (positive if flat is lower)": {"r²SCAN+rVV10": 1.29, "PBEsol": 1.12, "rev-vdW-DF2": 1.28, "HSE06+D3(BJ)": 1.18}, "binding per atom, against lone adatoms": {"r²SCAN+rVV10": -0.2, "PBEsol": -0.18, "rev-vdW-DF2": -0.17, "HSE06+D3(BJ)": -0.29}, "binding of the last atom, against a lone adatom": {"r²SCAN+rVV10": -0.21}, "energy per atom over the bulk metal": {"r²SCAN+rVV10": 1.11, "PBEsol": 1.06, "rev-vdW-DF2": 1.03}, "binding per atom, against free atoms": {"r²SCAN+rVV10": 3.74, "PBEsol": 4.4, "rev-vdW-DF2": 3.85, "HSE06+D3(BJ)": 2.88}, "binding against two clusters, of 2 and 2 atoms": {"r²SCAN+rVV10": 0.68, "PBEsol": 0.64, "rev-vdW-DF2": 0.8, "HSE06+D3(BJ)": 0.59}}, "agreement_on_the_sign": {"heaped less flat, for the whole cluster (positive if flat is lower)": "all 4 methods agree", "binding per atom, against lone adatoms": "all 4 methods agree"}, "reacted_over_the_lowest_intact_in_r²SCAN+rVV10_eV": -0.98, "structures_in_r²SCAN+rVV10": {"surface_cell_ang": [[14.16, 0.0], [7.08, 12.26]], "flat": {"shape": "three-dimensional", "raised_atoms": 0, "distances_between_neighbours_ang": [2.49, 2.49, 2.49], "each_atom's_nearest_in_the_slab_ang": ["Mo 2.28, Mo 2.42, Mo 2.42, Te 2.44, Te 2.56, Te 2.56", "Te 2.44, Te 2.44, Te 2.44, Mo 2.45", "Mo 2.28, Mo 2.42, Mo 2.42, Te 2.44, Te 2.56, Te 2.56", "Mo 2.28, Mo 2.42, Mo 2.42, Te 2.44, Te 2.56, Te 2.56"], "heights_over_the_clean_slab's_highest_atom_but_H_ang": [-0.9, 0.53, -0.9, -0.9], "largest_move_of_a_slab_atom_but_H_ang": 0.49, "bader_charge_e": -0.95, "atoms'_Hirshfeld_moments_muB": [0.0, 0.0, 0.0, 0.0], "moment_of_the_cell_muB": 0.0, "highest_filled_and_lowest_empty_level_on_the_mesh_from_the_vacuum_eV": [-4.78, -3.88], "binding_within_the_cluster_lifted_off_and_frozen_eV": 5.12, "binding_of_that_frozen_cluster_to_the_slab_eV": 9.84, "distance_to_its_periodic_image_ang": 10.6, "atoms_from_its_middle_ang": ["Ni 0.00 2.04 -0.36", "Ni 0.00 0.00 1.07", "Ni 1.77 -1.02 -0.36", "Ni -1.77 -1.02 -0.35"], "nearest_slab_atoms_ang": ["Mo 0.00 0.00 -1.38", "Mo 1.95 3.18 -1.22", "Mo -1.78 -3.28 -1.22", "Mo 3.73 0.10 -1.22", "Mo -3.73 0.10 -1.22", "Mo -1.95 3.18 -1.22", "Mo 1.78 -3.28 -1.22", "Te 0.00 -2.43 0.85", "Te -2.10 1.22 0.85", "Te 2.10 1.21 0.85", "Te -3.71 -2.14 0.62", "Te 0.00 4.28 0.62", "Te 3.70 -2.14 0.62", "Te 0.00 4.04 -2.98", "Te 3.50 -2.02 -2.98", "Te -3.50 -2.02 -2.98"]}, "heaped": {"shape": "planar", "raised_atoms": 1, "distances_between_neighbours_ang": [2.26, 2.41, 2.41], "each_atom's_nearest_in_the_slab_ang": ["Te 2.41, Te 2.41, Te 2.42, Mo 2.63, Mo 2.63", "Te 2.38, Te 2.40, Te 2.40, Mo 2.41, Mo 2.47, Mo 2.47", "Te 2.34, Te 2.39, Te 2.43, Mo 2.56", "Te 2.34, Te 2.39, Te 2.43, Mo 2.56"], "heights_over_the_clean_slab's_highest_atom_but_H_ang": [-0.35, -2.6, 0.82, 0.82], "largest_move_of_a_slab_atom_but_H_ang": 0.59, "bader_charge_e": -0.65, "atoms'_Hirshfeld_moments_muB": [0.0, 0.0, 0.0, 0.0], "moment_of_the_cell_muB": 0.0, "highest_filled_and_lowest_empty_level_on_the_mesh_from_the_vacuum_eV": [-4.55, -3.9], "binding_within_the_cluster_lifted_off_and_frozen_eV": 5.42, "binding_of_that_frozen_cluster_to_the_slab_eV": 8.25, "distance_to_its_periodic_image_ang": 10.4, "atoms_from_its_middle_ang": ["Ni 0.35 0.20 -0.02", "Ni 0.50 0.29 -2.27", "Ni -1.38 1.40 1.15", "Ni 0.53 -1.89 1.15"], "nearest_slab_atoms_ang": ["Te 0.50 -4.12 0.45", "Te -3.32 2.49 0.45", "Te -1.41 -0.81 -3.17", "Te -1.63 -0.94 0.77", "Te 2.34 -0.84 -3.31", "Te 0.44 2.45 -3.31", "Te 2.53 -0.71 0.45", "Te 0.65 2.54 0.45", "Mo 2.47 1.43 -1.47", "Mo -1.48 1.48 -1.41", "Mo 0.54 -2.02 -1.41"]}, "reacted": {"shape": "three-dimensional", "distances_between_neighbours_ang": [2.31, 2.53, 2.56, 2.56], "each_atom's_nearest_in_the_slab_ang": ["Mo 2.37, Te 2.44, Te 2.45, Te 2.45, Mo 2.46, Mo 2.46", "Mo 2.43, Mo 2.44, Te 2.51, Te 2.54, Te 2.58", "Mo 2.43, Mo 2.44, Te 2.51, Te 2.54, Te 2.58", "Te 2.43, Te 2.50, Te 2.50, Mo 2.60, Mo 2.60"], "heights_over_the_clean_slab's_highest_atom_but_H_ang": [-2.61, -0.48, -0.48, -0.39], "slab_bonds_parted": {"Mo–Te": 3}, "largest_move_of_a_slab_atom_but_H_ang": 1.55, "bader_charge_e": -0.67, "atoms'_Hirshfeld_moments_muB": [0.0, 0.0, 0.0, 0.1], "moment_of_the_cell_muB": 0.0, "highest_filled_and_lowest_empty_level_on_the_mesh_from_the_vacuum_eV": [-4.49, -4.32], "distance_to_its_periodic_image_ang": 11.3, "atoms_from_its_middle_ang": ["Ni 1.38 0.79 -1.62", "Ni -1.73 0.46 0.51", "Ni -0.47 -1.73 0.51", "Ni 0.83 0.48 0.60"], "nearest_slab_atoms_ang": ["Mo 3.31 1.91 -0.84", "Te -0.44 -0.25 2.54", "Mo -0.58 2.08 -0.89", "Mo 1.51 -1.55 -0.89", "Mo -2.50 -1.45 -0.80", "Te -0.61 -0.35 -2.45", "Te 3.25 -0.27 -2.78", "Te 1.39 2.95 -2.78", "Te 1.38 2.90 0.94", "Te 3.20 -0.26 0.94", "Te -2.28 -3.42 1.08", "Te -4.10 -0.26 1.08", "Te -2.22 2.92 1.10", "Te 1.42 -3.38 1.10", "Mo -0.40 -4.29 -0.75", "Mo -3.91 1.79 -0.75"]}}, "states_in_HSE06+D3(BJ)": {"flat": {"moment_of_the_cell_muB": 0.0, "highest_filled_and_lowest_empty_level_on_the_mesh_from_the_vacuum_eV": [-5.1, -3.67]}, "heaped": {"moment_of_the_cell_muB": 0.0, "highest_filled_and_lowest_empty_level_on_the_mesh_from_the_vacuum_eV": [-4.81, -3.72]}, "clean slab": {"band_edges_from_the_vacuum_on_a_3x3_mesh_through_Gamma_eV": [-5.21, -3.7]}, "D3's_part_of_heaped_less_flat_which_can_jump_with_coordination_eV": 0.12}, "lone_adatom": {"binding_against_the_free_atom_eV": {"r²SCAN+rVV10": 3.94, "PBEsol": 4.58, "rev-vdW-DF2": 4.02, "HSE06+D3(BJ)": 3.17}, "in_r²SCAN+rVV10": {"each_atom's_nearest_in_the_slab_ang": ["Mo 2.37, Mo 2.37, Mo 2.37, Te 2.47, Te 2.47, Te 2.47"], "heights_over_the_clean_slab's_highest_atom_but_H_ang": [-1.14], "largest_move_of_a_slab_atom_but_H_ang": 0.24, "bader_charge_e": -0.23, "atoms'_Hirshfeld_moments_muB": [0.0], "moment_of_the_cell_muB": 0.0, "highest_filled_and_lowest_empty_level_on_the_mesh_from_the_vacuum_eV": [-4.99, -3.99]}}, "free_atom's_unpaired_electrons": {"r²SCAN+rVV10": 2.0, "PBEsol": 2.0, "rev-vdW-DF2": 2.0, "HSE06+D3(BJ)": 2.0}, "bulk_metal_cohesive_energy_eV": {"r²SCAN+rVV10": 4.85, "PBEsol": 5.46, "rev-vdW-DF2": 4.88}, "clean_slab_in_r²SCAN+rVV10": {"band_edges_from_the_vacuum_on_a_3x3_mesh_through_Gamma_eV": [-5.07, -3.9]}, "other_runs": "Those of the lone adatom, the clean slab and the other references are in this pair's record of two atoms, and each smaller cluster's in its own.", "notes_on_the_results": {"doubts": ["The lone adatom lies 1.1 Å below the slab's highest atom but H, and so in the surface or a hollow of it.", "An atom of the flat cluster of 3 lies 0.9 Å below the slab's highest atom but H, and so in the surface or a hollow of it.", "An atom of the heaped cluster of 3 lies 2.7 Å below the slab's highest atom but H, and so in the surface or a hollow of it.", "An atom of the flat cluster lies 0.9 Å below the slab's highest atom but H, and so in the surface or a hollow of it.", "An atom of the heaped cluster lies 2.6 Å below the slab's highest atom but H, and so in the surface or a hollow of it.", "In r²SCAN+rVV10 the lone adatom has sunk into the surface, while 1 of the 4 atoms of the cluster that the energies use lies over 1.5 Å higher. So its bindings against lone adatoms include the cost of bringing those up, and don't say how atoms bind when they meet on top of the surface.", "With 2, 3 and 4 Ni a reacted structure lies lower in r²SCAN+rVV10, so the intact ones that the energies use are only metastable.", "The program questioned the state or energy of the free atom in rev-vdW-DF2 (unfinished_search)."]}, "run_times": ["relaxations with a learned potential, and not DFT, 5 runs (52 atoms): 1 to 12 s each on one shared H100.", "search for a cluster's structures on the learned potential PET-MAD-S v1.6.0 (52 atoms): 160 s on 8 vCPUs (AMD EPYC).", "search for a cluster's structures on the learned potential PET-OMat-S v1.0.0 (52 atoms): 315 s on 8 vCPUs (AMD EPYC).", "r²SCAN+rVV10 points of a first look at a cluster, in the DFT code, 10 runs (52 atoms): 116 to 380 s each on 8 vCPUs (AMD EPYC).", "r²SCAN+rVV10 points of a first look at a cluster (first steps chosen on PET-MAD-S v1.6.0, corrected to them), in the DFT code, 4 runs (52 atoms): 112 to 247 s each on 8 vCPUs (AMD EPYC).", "r²SCAN+rVV10 points of a first look at a cluster (first steps chosen on PET-OMat-S v1.0.0, corrected to them), in the DFT code, 6 runs (52 atoms): 123 to 256 s each on 8 vCPUs (AMD EPYC).", "r²SCAN+rVV10 points that relax a cluster (first steps chosen on PET-MAD-S v1.6.0, corrected to them), in the DFT code, 2 runs (52 atoms): 68 to 177 s each on 8 vCPUs (AMD EPYC).", "r²SCAN+rVV10 points that relax a cluster (first steps chosen on PET-OMat-S v1.0.0, corrected to them), in the DFT code, 2 runs (52 atoms): 70 to 293 s each on 8 vCPUs (AMD EPYC).", "r²SCAN+rVV10 points that relax a cluster, with the search for lower states (first steps chosen on PET-MAD-S v1.6.0, corrected to them), in the DFT code, 2 runs (52 atoms): 347 to 424 s each on 16 vCPUs (AMD EPYC).", "r²SCAN+rVV10 points that relax a cluster, with the search for lower states (first steps chosen on PET-OMat-S v1.0.0, corrected to them), in the DFT code (52 atoms): 443 s on 16 vCPUs (AMD EPYC).", "search for a cluster's structures at the lone adatom's depth, on the learned potential PET-MAD-S v1.6.0, 2 runs (52 atoms): 65 to 78 s each on 16 vCPUs (AMD EPYC, Intel Xeon).", "search for a cluster's structures at the lone adatom's depth, on the learned potential PET-OMat-S v1.0.0, 2 runs (52 atoms): 58 to 69 s each on 16 vCPUs (AMD EPYC, Intel Xeon).", "r²SCAN+rVV10 points of a first look at a cluster (first steps chosen on PET-MAD-S v1.6.0, corrected to them), in the DFT code, 3 runs (52 atoms): 18 to 28 s each on one H100.", "r²SCAN+rVV10 points of a first look at a cluster (first steps chosen on PET-OMat-S v1.0.0, corrected to them), in the DFT code, 3 runs (52 atoms): 17 to 19 s each on one H100.", "r²SCAN+rVV10 points that relax a cluster (first steps chosen on PET-MAD-S v1.6.0, corrected to them), in the DFT code, 2 runs (52 atoms): 26 to 27 s each on one H100.", "r²SCAN+rVV10 points that relax a cluster (first steps chosen on PET-OMat-S v1.0.0, corrected to them), in the DFT code, 2 runs (52 atoms): 13 to 18 s each on one H100.", "r²SCAN+rVV10 points that relax a cluster, with the search for lower states (first steps chosen on PET-OMat-S v1.0.0, corrected to them), in the DFT code (52 atoms): 35 s on one H100.", "PBEsol points that relax a cluster, with the search for lower states (first steps chosen on PET-OMat-S v1.0.0, corrected to them), in the DFT code (52 atoms): 21 s on one H100.", "rev-vdW-DF2 points that relax a cluster, with the search for lower states (first steps chosen on PET-OMat-S v1.0.0, corrected to them), in the DFT code (52 atoms): 26 s on one H100.", "HSE06+D3(BJ) single point of a cluster on its slab, with the search for lower states, in the DFT code, 2 runs (52 atoms): 186 to 351 s each on one H100.", "r²SCAN+rVV10 single points of a cluster lifted off its slab, with the search for lower states, in the DFT code, 2 runs (4 atoms): 42 to 49 s each on one H100.", "PBEsol points that relax a cluster, with the search for lower states (first steps chosen on PET-OMat-S v1.0.0, corrected to them), in the DFT code (52 atoms): 417 s on 16 vCPUs (Intel Xeon).", "rev-vdW-DF2 points that relax a cluster, with the search for lower states (first steps chosen on PET-OMat-S v1.0.0, corrected to them), in the DFT code (52 atoms): 585 s on 16 vCPUs (Intel Xeon).", "HSE06+D3(BJ) single point of a cluster on its slab, with the search for lower states, in the DFT code (52 atoms): 12,006 s on 32 vCPUs (AMD EPYC).", "r²SCAN+rVV10 single points of a cluster lifted off its slab, with the search for lower states, in the DFT code (4 atoms): 454 s on 8 vCPUs (AMD EPYC).", "r²SCAN+rVV10 points that relax a cluster, with the search for lower states, in the DFT code, 2 runs (52 atoms): 33 to 75 s each on one H100.", "PBEsol points that relax a cluster, with the search for lower states, in the DFT code (52 atoms): 19 s on one H100.", "rev-vdW-DF2 points that relax a cluster, with the search for lower states, in the DFT code (52 atoms): 31 s on one H100."]}